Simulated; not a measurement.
{"title": "The binding of Ti–Ti pairs in NiAl", "host": {"structure": "CsCl type", "space_group": "Pm-3m (221)", "sites_in_the_supercell": 108, "its_shortest_side_Å": 12.1}, "method": "Plane-wave PAW DFT in VASP 6.6.1, at 0 K and with no zero-point energy, in one periodic supercell of the ideal crystal. The learned potential PET-MAD proposed starts, and r²SCAN relaxed them. PBEsol and RPBE are single points on those structures, scaled to each one's own volume, and might themselves prefer others. All three share r²SCAN's corrections for a denser k-mesh and for elastic images. Relaxations were at a fixed lattice, at 420 eV on a 2×2×2 Γ-centred mesh. The pairs' began shaken, and any symmetry that they nearly ended with was then made exact. The guests' values are from final single points at 500 eV, on a 4×4×4 Γ-centred mesh, with Gaussian smearing of 0.2 eV extrapolated to none. The denser mesh is 6×6×6 Γ-centred, with r²SCAN's density held, so VASP warns of its stress and forces, which aren't used. The potential relaxed 15 placings of the pair, and r²SCAN 3 of those: the nearest few, and the potential's lowest. So a lower form, or a bound one further apart, can have been missed. Sites are compared without the correction for images, with each of the host's elements equally far under its pure form, and another composition can favour another site. Alone, Ti was first relaxed without spin, and then given a starting moment in the final point. No lone moment over 0.15 μB lasted, and the pairs ran without spin. A run with spin began with a few cycles of PBEsol+U, which aren't meant to converge, so that its moments started full. No value has a U.", "definitions": "A binding energy is the total energy of the two lone guests' cells, less that of the pair's cell and the perfect one, so it's positive where they attract. It's corrected for each cell's elastic energy with its periodic images, by point dipoles in an anisotropic continuum, from r²SCAN's stresses and stiffness in all three methods. Each guest is on the site that r²SCAN found lowest for it alone, of those listed as tried, and may shift in a pair. Only the lowest place of each sort is given, and another, such as a second kind of void, can lie within 0.03 eV. The host lacks only the atoms that the guests replace. No further vacancy, antisite or third guest takes part, and nothing precipitates, though any of those may lie far lower. Spins are collinear, with no spin–orbit coupling. A relaxation volume is that by which the free crystal would swell, and a moment is that in the atom's own sphere. A guest's neighbours are the host's atoms up to 0.35 Å beyond its nearest. A lone guest's offset of under 0.1 Å from its site may only be left from a shaken start.", "lab_check": "Pairs in compounds haven't been checked against measurements.", "known_errors": "The cell's size is probably the largest error. Going from 108 to 256 atoms moved r²SCAN's binding energy of the closest pair by 0.004 eV (2%) for Al–Al in Cu and 0.005 (10%) for Cu–Cu in Al, but by 0.08 (48%) for Ti–O in Al, whose greatest fell by 0.06 (60%). So one of under about 0.1 eV may be the cell's, even where the methods agree. Relaxing at the coarser settings can leave 0.02 eV, which is 20% of a weak binding of 0.1 eV. In five cases, denser meshes moved r²SCAN's by up to 0.024 eV (at most 14% of a case's largest), and the other two methods', with the shared correction, by up to 0.04 (at most 42%). In two, a higher cutoff with harder datasets moved them by up to 0.008 eV (5%). Those tests moved a lone guest's relaxation volume by up to 1.3 Å³ (20%). A harder search with the same potential, from another seed, found no lower pair in 6 of 6 cases. All these tests were in Al or Cu, but for one of the self-consistent mesh in Mo. Halving the smearing moves a binding energy by 0.005 eV on average (5% of a weak one), and by up to 0.025. No second code has repeated these values.", "host's_volume_per_atom_Å³": {"r²SCAN": 11.72, "PBEsol": 11.73, "RPBE": 12.4}, "lone_guests_in_r²SCAN": {"Ti": {"site": "in place of Al", "other_sites_tried_eV_above_it": {"in place of Ni": 1.49}, "neighbours_Å": "4 Ni at 2.48, 4 Ni at 2.49", "off_its_site_Å": 0.0, "Bader_charge": 1.38, "moment_μB": 0.0, "relaxation_volume_Å³": 3.5, "principal_elastic_dipoles_eV": [3.9, 3.9, 3.9]}}, "pairs": [{"distance_Å": 2.95, "binding_energy_eV": {"r²SCAN": -0.201, "PBEsol": -0.183, "RPBE": -0.183}, "of_which_the_corrections_eV": {"for_images": 0.01, "to_the_densest_mesh": -0.035}, "r²SCAN": {"their_sites'_distance_Å": 2.86, "shared_neighbours": 4, "change_in_relaxation_volume_Å³": 0.4, "host's_largest_move_Å": 0.03, "first Ti": {"neighbours_Å": "4 Ni at 2.47, 4 Ni at 2.49", "off_its_site_Å": 0.04, "Bader_charge": 1.38}, "second Ti": {"neighbours_Å": "4 Ni at 2.47, 4 Ni at 2.49", "off_its_site_Å": 0.04, "Bader_charge": 1.38}}}, {"distance_Å": 4.04, "binding_energy_eV": {"r²SCAN": 0.043, "PBEsol": 0.04, "RPBE": 0.037}, "of_which_the_corrections_eV": {"for_images": 0.008, "to_the_densest_mesh": -0.025}, "r²SCAN": {"their_sites'_distance_Å": 4.05, "shared_neighbours": 2, "change_in_relaxation_volume_Å³": 0.1, "host's_largest_move_Å": 0.03, "first Ti": {"neighbours_Å": "2 Ni at 2.48, 6 Ni at 2.49", "off_its_site_Å": 0.0, "Bader_charge": 1.38}, "second Ti": {"neighbours_Å": "2 Ni at 2.48, 6 Ni at 2.49", "off_its_site_Å": 0.0, "Bader_charge": 1.38}}}, {"distance_Å": 4.99, "binding_energy_eV": {"r²SCAN": -0.072, "PBEsol": -0.068, "RPBE": -0.07}, "of_which_the_corrections_eV": {"for_images": 0.011, "to_the_densest_mesh": -0.029}, "r²SCAN": {"their_sites'_distance_Å": 4.96, "shared_neighbours": 1, "change_in_relaxation_volume_Å³": 0.3, "host's_largest_move_Å": 0.02, "first Ti": {"neighbours_Å": "1 Ni at 2.47, 3 Ni at 2.48, 3 Ni at 2.49, 1 Ni at 2.50", "off_its_site_Å": 0.02, "Bader_charge": 1.38}, "second Ti": {"neighbours_Å": "1 Ni at 2.47, 3 Ni at 2.48, 3 Ni at 2.49, 1 Ni at 2.50", "off_its_site_Å": 0.02, "Bader_charge": 1.38}}}], "greatest_binding_energy_of_these_eV": {"r²SCAN": 0.043, "PBEsol": 0.04, "RPBE": 0.037}, "the_methods'_agreement": {"the_closest_form": "repels in r²SCAN, PBEsol and RPBE", "each_method's_lowest_form": "attracts in r²SCAN, PBEsol and RPBE", "methods_that_prefer_another_form_than_r²SCAN's_by_over_0.02_eV": "none"}, "pairing_constant": {"about": "The number of pairs over the product of the lone guests' numbers, all three counted per host atom, in a dilute solution at equilibrium. It's summed over the listed forms that bind, each by its number of orientations, and has no vibrational or magnetic entropy, so it's good only to an order of magnitude at best. It's less sure where a lone guest rattles on its site, as F does in Cu, whose 24 orientations could as well count as one. The guests may not move fast enough to reach it.", "log10_at_100_°C": {"r²SCAN": 1.7, "PBEsol": 1.6, "RPBE": 1.6}, "log10_at_400_°C": {"r²SCAN": 1.4, "PBEsol": 1.4, "RPBE": 1.4}}, "atoms_near_r²SCAN's_lowest_pair_Å": "Ti 0.00 0.00 0.00; Ti 0.00 -2.86 2.86; Ni 1.43 1.43 -1.43; Ni -1.43 1.43 -1.43; Ni -1.43 -4.29 4.29; Ni 1.43 -4.29 4.29; Ni -1.44 -1.43 1.43; Ni 1.44 -1.43 1.43; Ni -1.44 -1.43 -1.44; Ni -1.44 1.44 1.43; Ni 1.44 -1.43 -1.44; Ni 1.44 -1.43 4.30; Ni 1.44 1.44 1.43; Ni 1.44 -4.30 1.43; Ni -1.44 -1.43 4.30; Ni -1.44 -4.30 1.43; Al 0.00 0.02 2.88; Al 0.00 -2.88 -0.02; Al 0.00 0.00 -2.88; Al 0.00 -5.74 2.86; Al 0.00 2.88 0.00; Al 0.00 -2.86 5.74; Al 2.89 0.01 -0.01; Al 2.89 -2.87 2.87; Al -2.89 0.01 -0.01; Al -2.89 -2.87 2.87", "doubts": ["Some of these results are doubtful; see the notes after them."], "notes_on_the_results": {"doubts": ["At 4.04 Å, the correction to the densest mesh is over half the size of r²SCAN's binding energy, and a denser one could change it again. The methods share that correction, so their agreement doesn't test it."]}, "run_times": ["a reference's energy against its size, by r²SCAN in VASP, 3 runs (2 to 4 atoms): 86 to 297 s each on 32 vCPUs (AMD EPYC).", "a reference's energy against its size, by PBEsol in VASP (2 atoms): 44 s on 32 vCPUs (AMD EPYC).", "a reference's energy against its size, by RPBE in VASP (2 atoms): 51 s on 32 vCPUs (AMD EPYC).", "a relaxation by r²SCAN at the quick settings, in VASP, 6 runs (108 atoms): 941 to 4,296 s each on 32 vCPUs (AMD EPYC, Intel Xeon).", "the strained host, for its stiffness, by r²SCAN in VASP, 6 runs (2 atoms): 2,172 to 2,793 s each on 32 vCPUs (AMD EPYC, Intel Xeon).", "tests of the perfect cell for a distortion and a moment, by r²SCAN in VASP (108 atoms): 7,415 s on 32 vCPUs (AMD EPYC).", "a single point by r²SCAN at the final settings, and on a denser mesh with its density held, in VASP, 6 runs (108 atoms): 1,847 to 9,323 s each on 32 vCPUs (AMD EPYC, Intel Xeon).", "a search with the learned potential PET-MAD, 3 runs: 28 to 47 s each on 8 vCPUs (AMD EPYC, Intel Xeon).", "a single point by PBEsol at the final settings, in VASP, 5 runs (108 atoms): 435 to 1,846 s each on 32 vCPUs (AMD EPYC, Intel Xeon).", "a single point by RPBE at the final settings, in VASP, 5 runs (108 atoms): 656 to 2,042 s each on 32 vCPUs (AMD EPYC)."]}